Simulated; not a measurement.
{"subject": "Diffusion of the O vacancy, at charge +2, along the Σ5 (210)[001] symmetric tilt boundary of MgO (rock salt)", "series": ["Vacancies, alone or with a guest, diffusing along the Σ5 (210)[001] symmetric tilt boundary of MgO (rock salt), in which the moving element or its charge changes", "Diffusion of the O vacancy, at charge +2, along grain boundaries of MgO (rock salt), in which the boundary changes"], "method": "Plane-wave PAW r²SCAN in our DFT code, at a cutoff of 540 eV, with no spin–orbit coupling, zero-point energy, tunnelling or entropy. The periodic cell has 330 sites and one defect, 9.4 Å from its images. Its size is fixed, as are the atoms at its second boundary, 16.1 Å away on one side and 16.9 Å on the other side. The perfect crystal's cell has 128 sites, and meshes that are about as dense. A learned potential proposed the defect's forms and the hops between them, some of several atoms at once, within about 4.5 Å of the boundary. An optimiser of ours then relaxed on r²SCAN's forces the forms that might be lowest, and the forms and saddles of the lowest routes, aiming at 0.03 eV/Å, on 2 k-points and with a Gaussian smearing of 0.01 eV. Those runs had no spin. Each relaxed hop was traced from end to end, in steps that move no atom by more than about 0.7 Å, so a short one may have no points but its ends and its top. No frequencies were calculated. Each energy is a single point on 2 k-points, with a search for lower electronic states, extrapolated from a smearing of 0.01 eV. In the hybrids that search is the program's lighter one. The other methods are such single points on r²SCAN's deciding structures, on 2 k-points, scaled to their own volume of MgO: HSE06 (510 eV, lengths × 0.9995), DD-PBE0 (510 eV, lengths × 0.9958) and PBEsol (510 eV, lengths × 1.0027). Lengths, charges and moments are r²SCAN's. DD-PBE0 is a dielectric-dependent hybrid, whose share of exact exchange, 0.333, is one over r²SCAN's electronic permittivity of the host. The cell's charge is fixed, on a uniform background, with no correction for its images. Levels are means over the k-points, counted from the perfect crystal's valence edge. One with little share near the defect is the host's. The cell's charge bends the bands, and so shifts them by tenths of an eV or more. A route is a chain of hops that carries the defect on without end, at least partly along the named direction, and its migration barrier is its highest point over that defect's lowest form. Of the host's atoms only O was sent from site to site, so forms and routes with antisites weren't sought, though any that turned up count. They could raise or lower the barrier. The clean boundary has the crystal's composition, and a strongly bound defect may mean that a real one doesn't. Each migration barrier counts from the lowest state in its own cell, so where the boundary binds the mover it can have a higher one than the crystal and still carry more.", "known_errors": "In random cases with a gap, a second search, twice as hard and on another potential, changed the easiest direction's value by 0.14 eV on average (10% of the mean value), and by over 0.1 eV in 2 of 12, and the other direction's by 0.05 eV on average (3% of the mean value), and by over 0.1 eV in 1 of 10. In tests, mostly of metals' grain boundaries, a new search in a cell of about twice the area changed the easiest direction's value by 0.15 eV on average (8% of the mean value), and by over 0.1 eV in 7 of 12, and the other direction's by 0.13 eV on average (6% of the mean value), and by over 0.1 eV in 3 of 11. One ordered boundary or interface at 0 K isn't a real one, which is more disordered and has many routes.", "lab_check": "This sort missed its lab check, of migration barriers in oxides. The mean error of r²SCAN was 2.69 eV for 6 measured activation energies, none in HfO₂ (75% of their size, with all of ours too low). Differences between movers in one oxide were off by 2.33 eV, or 166% of their measured size. A measured one can include the cost of forming the defect, which a migration barrier doesn't.", "clean_boundary": {"method": "r²SCAN", "crystal": "rock salt", "sigma": 5, "disorientation_deg": 36.87, "energy_J_m2": 1.555, "excess_volume_A": 0.99, "work_of_separation_J_m2": 2.12, "roomiest_hole_radius_A": 2.44, "roomiest_hole_radius_in_the_bulk_A": 1.82, "repeat_in_coincidence_cells": 1, "found_by": "A search of 384 trials on interatomic potentials, ranked by the learned PET-MAD, varied the grains' slide, the boundary's number of atoms and its repeat, at the crystal's composition. r²SCAN relaxed the lowest candidates, and this is the lowest of those that ended soundly, or the simplest that ties with it."}, "gap_of_the_perfect_crystal_eV": {"r²SCAN": 5.69, "HSE06": 6.56, "DD-PBE0": 8.27, "PBEsol": 4.62}, "in_the_perfect_crystal": [{"defect": "the O vacancy", "searched": {"PET-MAD": {"starts": 5, "forms": 1, "paths": 4}, "r²SCAN": {"forms": 1, "paths": 1}}, "forms": [{"form": "A", "emptiest_O_site_before_it_was_emptied": {"neighbours_A": {"Mg": [2.1, 2.1, 2.1, 2.1, 2.1, 2.1]}, "next_atom_beyond_those_A": 2.97, "Voronoi_volume_A3": 9.3}, "nearest_atom_to_that_site_now_A": 2.3, "levels": {"r²SCAN": {"highest_filled": {"eV": -0.15, "share_near_the_defect": 0.06}, "lowest_empty": {"eV": 3.03, "share_near_the_defect": 0.93}}, "HSE06": {"highest_filled": {"eV": -0.16, "share_near_the_defect": 0.06}, "lowest_empty": {"eV": 3.92, "share_near_the_defect": 0.94}}}, "over_the_lowest_form_eV": {"r²SCAN": 0.0}}], "main_hops": [{"hop": 1, "between_forms": ["A", "A"], "atoms_that_move_A": [["O", 2.83]], "O_at_the_top": {"neighbours_A": {"Mg": [1.81, 1.81]}, "next_atom_beyond_those_A": 2.56, "Voronoi_volume_A3": 11.7, "Bader_charge_e": -1.72}, "levels": {"r²SCAN": {"highest_filled": {"eV": 0.38, "share_near_the_defect": 0.89}, "lowest_empty": {"eV": 4.36, "share_near_the_defect": 0.9}}, "HSE06": {"highest_filled": {"eV": 0.35, "share_near_the_defect": 0.88}, "lowest_empty": {"eV": 5.23, "share_near_the_defect": 0.9}}}, "top_over_its_two_ends_eV": {"r²SCAN": [2.23, 2.23]}, "top_over_the_lowest_form_eV": {"r²SCAN": 2.23}}], "lowest_route_in_any_direction": {"hops_in_a_repeat": 1, "repeat_A": 2.97, "highest_hop": 1, "migration_barrier_eV": {"r²SCAN": 2.23, "HSE06": 2.17, "DD-PBE0": 2.22, "PBEsol": 2.07}}}], "at_the_boundary": [{"defect": "the O vacancy", "searched": {"PET-MAD": {"starts": 40, "forms": 10, "paths": 113}, "r²SCAN": {"forms": 10, "paths": 5, "further_tops_looked_at": 55}}, "forms": [{"form": "A", "emptiest_O_site_before_it_was_emptied": {"height_A": 1.92, "neighbours_A": {"Mg": [1.97, 2.01, 2.07, 2.1, 2.1]}, "next_atom_beyond_those_A": 2.9, "Voronoi_volume_A3": 12.0}, "nearest_atom_to_that_site_now_A": 2.21, "levels": {"r²SCAN": {"highest_filled": {"eV": 0.35, "share_near_the_defect": 0.0}, "lowest_empty": {"eV": 2.51, "share_near_the_defect": 0.83}}, "HSE06": {"highest_filled": {"eV": 0.32, "share_near_the_defect": 0.0}, "lowest_empty": {"eV": 3.41, "share_near_the_defect": 0.84}}}, "over_the_lowest_form_eV": {"r²SCAN": 0.0}}, {"form": "B", "emptiest_O_site_before_it_was_emptied": {"height_A": 0.93, "neighbours_A": {"Mg": [1.97, 1.99, 2.08, 2.1, 2.1]}, "next_atom_beyond_those_A": 2.89, "Voronoi_volume_A3": 11.4}, "nearest_atom_to_that_site_now_A": 2.21, "levels": {"r²SCAN": {"highest_filled": {"eV": 0.26, "share_near_the_defect": 0.0}, "lowest_empty": {"eV": 2.61, "share_near_the_defect": 0.84}}, "HSE06": {"highest_filled": {"eV": 0.23, "share_near_the_defect": 0.0}, "lowest_empty": {"eV": 3.5, "share_near_the_defect": 0.85}}}, "over_the_lowest_form_eV": {"r²SCAN": 0.0}}, {"form": "C", "emptiest_O_site_before_it_was_emptied": {"height_A": 4.67, "neighbours_A": {"Mg": [2.09, 2.1, 2.1, 2.1, 2.1, 2.19]}, "next_atom_beyond_those_A": 2.91, "Voronoi_volume_A3": 9.4}, "nearest_atom_to_that_site_now_A": 2.29, "levels": {"r²SCAN": {"highest_filled": {"eV": 0.39, "share_near_the_defect": 0.0}, "lowest_empty": {"eV": 2.33, "share_near_the_defect": 0.92}}}, "over_the_lowest_form_eV": {"r²SCAN": 0.49}}, {"form": "D", "emptiest_O_site_before_it_was_emptied": {"height_A": 4.78, "neighbours_A": {"Mg": [2.09, 2.1, 2.1, 2.1, 2.11, 2.19]}, "next_atom_beyond_those_A": 2.91, "Voronoi_volume_A3": 9.4}, "nearest_atom_to_that_site_now_A": 2.28, "levels": {"r²SCAN": {"highest_filled": {"eV": 0.34, "share_near_the_defect": 0.0}, "lowest_empty": {"eV": 2.26, "share_near_the_defect": 0.92}}}, "over_the_lowest_form_eV": {"r²SCAN": 0.51}}, {"form": "E", "emptiest_O_site_before_it_was_emptied": {"height_A": 3.76, "neighbours_A": {"Mg": [2.03, 2.07, 2.1, 2.1, 2.1, 2.16]}, "next_atom_beyond_those_A": 2.93, "Voronoi_volume_A3": 9.2}, "nearest_atom_to_that_site_now_A": 2.23, "levels": {"r²SCAN": {"highest_filled": {"eV": 0.45, "share_near_the_defect": 0.0}, "lowest_empty": {"eV": 2.43, "share_near_the_defect": 0.91}}}, "over_the_lowest_form_eV": {"r²SCAN": 0.63}}, {"form": "F", "emptiest_O_site_before_it_was_emptied": {"height_A": 2.71, "neighbours_A": {"Mg": [2.04, 2.1, 2.1, 2.11, 2.16, 2.18]}, "next_atom_beyond_those_A": 2.92, "Voronoi_volume_A3": 9.5}, "nearest_atom_to_that_site_now_A": 2.23, "levels": {"r²SCAN": {"highest_filled": {"eV": 0.35, "share_near_the_defect": 0.0}, "lowest_empty": {"eV": 2.1, "share_near_the_defect": 0.91}}}, "over_the_lowest_form_eV": {"r²SCAN": 0.87}}, {"form": "G", "emptiest_O_site_before_it_was_emptied": {"height_A": 2.81, "neighbours_A": {"Mg": [2.04, 2.1, 2.1, 2.11, 2.16, 2.18]}, "next_atom_beyond_those_A": 2.92, "Voronoi_volume_A3": 9.5}, "nearest_atom_to_that_site_now_A": 2.23, "levels": {"r²SCAN": {"highest_filled": {"eV": 0.35, "share_near_the_defect": 0.0}, "lowest_empty": {"eV": 2.05, "share_near_the_defect": 0.91}}}, "over_the_lowest_form_eV": {"r²SCAN": 0.89}}], "main_hops": [{"hop": 1, "between_forms": ["A", "B"], "atoms_that_move_A": [["O", 2.64]], "O_at_the_top": {"height_A": 1.05, "neighbours_A": {"Mg": [1.81, 1.84]}, "next_atom_beyond_those_A": 2.62, "Voronoi_volume_A3": 16.3, "Bader_charge_e": -1.7}, "levels": {"r²SCAN": {"highest_filled": {"eV": 0.36, "share_near_the_defect": 0.0}, "lowest_empty": {"eV": 3.36, "share_near_the_defect": 0.7}}, "HSE06": {"highest_filled": {"eV": 0.34, "share_near_the_defect": 0.0}, "lowest_empty": {"eV": 4.27, "share_near_the_defect": 0.72}}}, "top_over_its_two_ends_eV": {"r²SCAN": [1.36, 1.36]}, "top_over_the_lowest_form_eV": {"r²SCAN": 1.36}}, {"hop": 2, "between_forms": ["A", "B"], "atoms_that_move_A": [["O", 2.63]], "O_at_the_top": {"height_A": 1.04, "neighbours_A": {"Mg": [1.81, 1.84]}, "next_atom_beyond_those_A": 2.62, "Voronoi_volume_A3": 16.3, "Bader_charge_e": -1.7}, "levels": {"r²SCAN": {"highest_filled": {"eV": 0.36, "share_near_the_defect": 0.0}, "lowest_empty": {"eV": 3.36, "share_near_the_defect": 0.7}}, "HSE06": {"highest_filled": {"eV": 0.34, "share_near_the_defect": 0.0}, "lowest_empty": {"eV": 4.27, "share_near_the_defect": 0.72}}}, "top_over_its_two_ends_eV": {"r²SCAN": [1.36, 1.36]}, "top_over_the_lowest_form_eV": {"r²SCAN": 1.36}}, {"hop": 3, "between_forms": ["A", "B"], "atoms_that_move_A": [["O", 2.92]], "O_at_the_top": {"height_A": 0.99, "neighbours_A": {"Mg": [1.98, 2.21, 2.34, 2.61], "O": [2.62]}, "next_atom_beyond_those_A": 3.01, "Voronoi_volume_A3": 15.9, "Bader_charge_e": -1.71}, "levels": {"r²SCAN": {"highest_filled": {"eV": 0.35, "share_near_the_defect": 0.0}, "lowest_empty": {"eV": 3.18, "share_near_the_defect": 0.8}}, "HSE06": {"highest_filled": {"eV": 0.35, "share_near_the_defect": 0.0}, "lowest_empty": {"eV": 4.07, "share_near_the_defect": 0.82}}}, "top_over_its_two_ends_eV": {"r²SCAN": [1.55, 1.55]}, "top_over_the_lowest_form_eV": {"r²SCAN": 1.55}}], "lowest_route_along_[001]": {"hops_in_a_repeat": 2, "repeat_A": {"[001]": 4.2, "[1-20]": 0.0}, "highest_hop": 2, "migration_barrier_eV": {"r²SCAN": 1.36, "HSE06": 1.34, "DD-PBE0": 1.37, "PBEsol": 1.3}}, "lowest_route_along_[1-20]": {"hops_in_a_repeat": 2, "repeat_A": {"[001]": 2.1, "[1-20]": 4.7}, "highest_hop": 3, "migration_barrier_eV": {"r²SCAN": 1.55, "HSE06": 1.59, "DD-PBE0": 1.62, "PBEsol": 1.43}}}], "result": {"in the perfect crystal": {"migration_barrier_eV": {"r²SCAN": 2.23, "HSE06": 2.17, "DD-PBE0": 2.22, "PBEsol": 2.07}}, "along [001]": {"migration_barrier_eV": {"r²SCAN": 1.36, "HSE06": 1.34, "DD-PBE0": 1.37, "PBEsol": 1.3}}, "along [1-20]": {"migration_barrier_eV": {"r²SCAN": 1.55, "HSE06": 1.59, "DD-PBE0": 1.62, "PBEsol": 1.43}}, "easiest_direction_less_the_perfect_crystal_eV": {"r²SCAN": -0.86, "HSE06": -0.83, "DD-PBE0": -0.85, "PBEsol": -0.78}, "agreement": "The methods agree on the sign. In r²SCAN, HSE06, DD-PBE0 and PBEsol the migration barrier is lower along the boundary. They span 0.08 eV, or 9% of the largest. A charged cell gives no segregation energy, so this doesn't say whether the boundary carries more or less than the crystal. A barrier can be higher only because the defect is bound.", "second_code": "On the same structures and the relaxations' k-points, r²SCAN gives the easiest route a migration barrier of 1.36 eV in our DFT code and 1.38 eV in VASP, 1% apart.", "log10_rates": {"about": "The common logarithm of (kT/h) exp(−E/kT), per second, with that migration barrier as E. The prefactor is assumed, and entropies and correlation are left out, so it may be off by a few powers of ten. It's for a defect that is already there.", "at_400_C": {"easiest direction": {"r²SCAN": 3.0, "HSE06": 3.1, "DD-PBE0": 2.9, "PBEsol": 3.4, "spread": 0.5}, "perfect crystal": {"r²SCAN": -3.5, "HSE06": -3.1, "DD-PBE0": -3.5, "PBEsol": -2.4, "spread": 1.1}}, "at_1000_C": {"easiest direction": {"r²SCAN": 8.0, "HSE06": 8.1, "DD-PBE0": 8.0, "PBEsol": 8.3, "spread": 0.3}, "perfect crystal": {"r²SCAN": 4.6, "HSE06": 4.8, "DD-PBE0": 4.6, "PBEsol": 5.2, "spread": 0.6}}}}, "structures": {"of": "the O vacancy, at the boundary, relaxed in r²SCAN", "cell_A": [[10.5094, -4.7, 0.0], [0.0, 9.3999, 0.0], [-2.1019, 1.8704, 33.0102]], "boundary_at_z_A": 16.51, "symbols": "Mg Mg Mg Mg Mg Mg Mg Mg Mg Mg Mg Mg Mg Mg Mg O O O O O O O O O O O O O O O Mg Mg Mg Mg Mg Mg Mg Mg Mg Mg Mg Mg Mg Mg Mg Mg Mg Mg Mg Mg Mg Mg Mg Mg Mg Mg Mg Mg Mg Mg Mg Mg Mg Mg Mg Mg Mg Mg Mg Mg Mg Mg Mg Mg Mg Mg Mg Mg Mg Mg Mg Mg Mg Mg Mg Mg Mg Mg Mg Mg Mg Mg Mg Mg Mg Mg Mg Mg Mg Mg Mg Mg Mg Mg Mg Mg Mg Mg Mg Mg Mg Mg Mg Mg Mg Mg Mg Mg Mg Mg Mg Mg Mg Mg Mg Mg Mg Mg Mg Mg Mg Mg Mg Mg Mg Mg Mg Mg Mg Mg Mg Mg Mg Mg Mg Mg Mg Mg Mg Mg Mg Mg Mg Mg Mg Mg Mg Mg Mg Mg Mg Mg Mg Mg Mg Mg Mg Mg Mg Mg Mg Mg Mg Mg Mg Mg Mg Mg Mg Mg O O O O O O O O O O O O O O O O O O O O O O O O O O O O O O O O O O O O O O O O O O O O O O O O O O O O O O O O O O O O O O O O O O O O O O O O O O O O O O O O O O O O O O O O O O O O O O O O O O O O O O O O O O O O O O O O O O O O O O O O O O O O O O O O O O O O O O O O O O O O O O O O O O O O O", "lowest_form_A": [[2.1, 2.16, 1.4], [0.0, 2.36, 31.42], [-2.1, 4.03, 32.44], [6.31, 2.16, 1.4], [4.2, 2.36, 31.42], [2.1, 4.03, 32.44], [4.2, 6.86, 1.4], [2.1, 7.06, 31.42], [0.0, 8.73, 32.44], [10.51, 2.16, 1.4], [8.41, 2.36, 31.42], [6.31, 4.03, 32.44], [8.41, 6.86, 1.4], [6.31, 7.06, 31.42], [4.2, 8.73, 32.44], [0.0, 2.19, 1.4], [-2.1, 2.33, 31.45], [0.0, 4.07, 32.44], [4.2, 2.19, 1.4], [2.1, 2.33, 31.45], [4.2, 4.07, 32.44], [2.1, 6.89, 1.4], [0.0, 7.02, 31.45], [2.1, 8.77, 32.44], [8.41, 2.19, 1.4], [6.31, 2.33, 31.45], [8.41, 4.07, 32.44], [6.31, 6.89, 1.4], [4.2, 7.02, 31.45], [6.31, 8.77, 32.44], [0.0, 0.48, 2.42], [0.0, 3.3, 3.16], [2.1, 1.41, 4.21], [2.1, 4.23, 5.14], [0.0, 2.36, 6.06], [2.1, 0.48, 7.01], [2.1, 3.3, 7.95], [0.0, 1.42, 8.88], [0.0, 4.25, 9.82], [2.1, 2.36, 10.76], [-2.1, 5.19, 11.68], [0.0, 3.32, 12.61], [2.1, 1.42, 13.67], [-2.1, 4.24, 14.39], [0.01, 2.59, 15.41], [2.18, 2.54, 17.41], [0.26, 4.23, 18.46], [-0.01, 1.43, 19.21], [-2.1, 3.21, 20.4], [0.0, 5.17, 21.19], [0.02, 2.34, 22.15], [-2.1, 4.22, 23.12], [2.11, 1.4, 24.03], [0.0, 3.28, 24.97], [-2.1, 5.16, 25.91], [2.1, 2.34, 26.84], [0.0, 4.23, 27.78], [-2.1, 6.09, 28.71], [-2.1, 3.28, 29.64], [0.0, 5.17, 30.7], [4.2, 0.48, 2.42], [4.2, 3.3, 3.16], [6.31, 1.41, 4.21], [6.31, 4.23, 5.14], [4.2, 2.36, 6.06], [6.31, 0.48, 7.0], [6.31, 3.3, 7.94], [4.2, 1.42, 8.88], [4.2, 4.24, 9.82], [6.31, 2.36, 10.76], [2.1, 5.19, 11.68], [4.2, 3.32, 12.62], [6.31, 1.43, 13.66], [2.11, 4.24, 14.42], [4.22, 2.56, 15.43], [6.32, 2.54, 17.4], [4.25, 4.22, 18.44], [4.17, 1.43, 19.21], [2.15, 3.3, 20.28], [4.21, 5.18, 21.2], [4.22, 2.34, 22.13], [2.1, 4.23, 23.08], [6.3, 1.4, 24.02], [4.2, 3.28, 24.96], [2.1, 5.16, 25.9], [6.3, 2.34, 26.84], [4.2, 4.23, 27.78], [2.1, 6.09, 28.71], [2.1, 3.28, 29.63], [4.2, 5.17, 30.7], [2.1, 5.18, 2.42], [2.1, 8.0, 3.16], [4.2, 6.11, 4.21], [4.2, 8.93, 5.14], [2.1, 7.06, 6.06], [4.2, 5.18, 7.01], [4.2, 8.0, 7.95], [2.1, 6.12, 8.88], [2.1, 8.94, 9.82], [4.2, 7.06, 10.76], [0.0, 9.89, 11.68], [2.1, 8.02, 12.62], [4.2, 6.12, 13.67], [-0.0, 8.94, 14.41], [2.08, 7.26, 15.43], [4.12, 7.24, 17.41], [2.06, 8.92, 18.44], [2.14, 6.13, 19.21], [0.01, 8.04, 20.28], [2.1, 9.88, 21.2], [2.09, 7.04, 22.13], [0.0, 8.93, 23.09], [4.2, 6.1, 24.03], [2.1, 7.98, 24.96], [0.0, 9.86, 25.9], [4.2, 7.04, 26.84], [2.1, 8.93, 27.78], [0.0, 10.79, 28.71], [0.0, 7.98, 29.63], [2.1, 9.87, 30.7], [8.41, 0.48, 2.42], [8.41, 3.3, 3.16], [10.51, 1.41, 4.21], [10.51, 4.23, 5.14], [8.41, 2.36, 6.06], [10.51, 0.48, 7.0], [10.51, 3.3, 7.95], [8.41, 1.42, 8.88], [8.41, 4.24, 9.82], [10.51, 2.36, 10.76], [6.3, 5.19, 11.68], [8.41, 3.32, 12.62], [10.51, 1.43, 13.66], [6.31, 4.24, 14.41], [8.41, 2.55, 15.42], [10.5, 2.54, 17.4], [8.41, 4.21, 18.46], [8.41, 1.57, 19.3], [6.3, 3.34, 20.28], [8.41, 5.16, 21.24], [8.41, 2.35, 22.15], [6.3, 4.23, 23.09], [10.51, 1.4, 24.02], [8.41, 3.28, 24.97], [6.3, 5.16, 25.9], [10.51, 2.34, 26.84], [8.41, 4.23, 27.78], [6.3, 6.09, 28.71], [6.3, 3.28, 29.63], [8.41, 5.17, 30.7], [6.31, 5.18, 2.42], [6.31, 8.0, 3.16], [8.41, 6.11, 4.21], [8.41, 8.93, 5.14], [6.31, 7.06, 6.06], [8.41, 5.18, 7.01], [8.41, 8.0, 7.94], [6.3, 6.12, 8.88], [6.3, 8.95, 9.82], [8.41, 7.06, 10.76], [4.2, 9.89, 11.68], [6.3, 8.02, 12.61], [8.41, 6.12, 13.65], [4.2, 8.94, 14.42], [6.3, 7.29, 15.41], [8.41, 6.99, 17.31], [6.04, 8.93, 18.46], [6.31, 6.13, 19.21], [4.16, 8.0, 20.28], [6.31, 9.87, 21.19], [6.29, 7.04, 22.15], [4.2, 8.93, 23.08], [8.41, 6.1, 24.04], [6.3, 7.98, 24.97], [4.2, 9.86, 25.9], [8.41, 7.04, 26.85], [6.3, 8.93, 27.78], [4.2, 10.79, 28.71], [4.2, 7.98, 29.63], [6.31, 9.87, 30.7], [2.1, 0.45, 2.38], [2.1, 3.29, 3.18], [0.0, 1.42, 4.23], [0.0, 4.23, 5.14], [2.1, 2.36, 6.07], [0.0, 0.48, 7.02], [0.0, 3.3, 7.96], [2.1, 1.42, 8.9], [-2.1, 4.24, 9.84], [0.0, 2.36, 10.79], [0.0, 5.2, 11.73], [2.1, 3.3, 12.64], [0.0, 1.44, 13.7], [-0.0, 4.29, 14.48], [2.09, 2.53, 15.49], [-0.12, 2.63, 17.45], [2.07, 1.43, 19.18], [-0.04, 3.31, 20.22], [-2.1, 5.15, 21.05], [2.1, 2.35, 22.08], [-0.01, 4.23, 23.03], [0.0, 1.41, 23.99], [-2.1, 3.28, 24.93], [-0.0, 5.16, 25.86], [0.0, 2.34, 26.81], [-2.1, 4.23, 27.76], [0.0, 6.1, 28.68], [0.0, 3.29, 29.6], [-2.1, 5.16, 30.65], [6.31, 0.45, 2.38], [6.31, 3.29, 3.18], [4.2, 1.42, 4.23], [4.2, 4.23, 5.14], [6.31, 2.36, 6.07], [4.2, 0.48, 7.02], [4.2, 3.3, 7.96], [6.31, 1.42, 8.9], [2.1, 4.24, 9.84], [4.2, 2.36, 10.79], [4.2, 5.2, 11.73], [6.31, 3.3, 12.64], [4.2, 1.44, 13.7], [4.2, 4.28, 14.5], [6.32, 2.53, 15.46], [4.24, 2.49, 17.45], [2.19, 4.25, 18.43], [6.37, 1.34, 19.15], [4.23, 3.28, 20.25], [2.1, 5.18, 21.14], [6.32, 2.34, 22.08], [4.21, 4.23, 23.04], [4.21, 1.41, 23.97], [2.1, 3.29, 24.92], [4.2, 5.16, 25.86], [4.2, 2.34, 26.8], [2.1, 4.23, 27.75], [4.2, 6.1, 28.69], [4.2, 3.29, 29.6], [2.1, 5.16, 30.65], [4.2, 5.15, 2.38], [4.2, 7.99, 3.18], [2.1, 6.12, 4.23], [2.1, 8.93, 5.14], [4.2, 7.06, 6.07], [2.1, 5.18, 7.02], [2.1, 8.0, 7.96], [4.2, 6.12, 8.9], [0.0, 8.94, 9.84], [2.1, 7.06, 10.79], [2.1, 9.9, 11.73], [4.2, 8.0, 12.64], [2.1, 6.14, 13.7], [2.1, 8.98, 14.5], [4.22, 7.23, 15.49], [2.07, 7.19, 17.45], [-0.04, 8.96, 18.42], [4.23, 6.13, 19.18], [2.07, 7.98, 20.25], [-0.01, 9.9, 21.16], [4.2, 7.05, 22.08], [2.1, 8.93, 23.04], [2.1, 6.11, 23.97], [0.0, 7.98, 24.92], [2.1, 9.86, 25.86], [2.1, 7.04, 26.8], [0.0, 8.93, 27.75], [2.1, 10.8, 28.69], [2.1, 7.99, 29.6], [0.0, 9.86, 30.65], [10.51, 0.45, 2.38], [10.51, 3.29, 3.18], [8.41, 1.42, 4.23], [8.41, 4.23, 5.14], [10.51, 2.36, 6.07], [8.41, 0.48, 7.02], [8.41, 3.3, 7.96], [10.51, 1.42, 8.9], [6.31, 4.24, 9.84], [8.41, 2.36, 10.79], [8.41, 5.2, 11.73], [10.51, 3.3, 12.64], [8.41, 1.44, 13.69], [8.41, 4.29, 14.5], [10.5, 2.53, 15.46], [8.41, 2.44, 17.46], [6.34, 4.26, 18.42], [10.45, 1.34, 19.15], [8.41, 3.32, 20.27], [6.32, 5.2, 21.16], [10.49, 2.34, 22.08], [8.41, 4.22, 23.06], [8.41, 1.4, 23.96], [6.31, 3.28, 24.92], [8.41, 5.16, 25.87], [8.41, 2.34, 26.8], [6.3, 4.22, 27.75], [8.41, 6.1, 28.69], [8.41, 3.29, 29.6], [6.31, 5.16, 30.65], [8.41, 5.15, 2.38], [8.41, 7.99, 3.18], [6.31, 6.12, 4.23], [6.31, 8.93, 5.14], [8.41, 7.06, 6.07], [6.31, 5.18, 7.02], [6.31, 8.0, 7.96], [8.41, 6.12, 8.9], [4.2, 8.94, 9.84], [6.3, 7.06, 10.79], [6.3, 9.9, 11.73], [8.41, 8.0, 12.62], [6.3, 6.14, 13.7], [6.31, 8.99, 14.48], [8.41, 7.22, 15.42], [6.43, 7.34, 17.45], [4.12, 8.95, 18.43], [8.41, 6.17, 19.18], [6.35, 8.01, 20.22], [4.21, 9.88, 21.14], [8.41, 7.03, 22.14], [6.32, 8.93, 23.03], [6.3, 6.11, 23.99], [4.2, 7.99, 24.92], [6.31, 9.86, 25.86], [6.3, 7.04, 26.81], [4.2, 8.93, 27.75], [6.31, 10.8, 28.68], [6.31, 7.99, 29.6], [4.2, 9.86, 30.65]], "top_of_the_easiest_route_A": [[2.1, 2.16, 1.4], [0.0, 2.36, 31.42], [-2.1, 4.03, 32.44], [6.31, 2.16, 1.4], [4.2, 2.36, 31.42], [2.1, 4.03, 32.44], [4.2, 6.86, 1.4], [2.1, 7.06, 31.42], [0.0, 8.73, 32.44], [10.51, 2.16, 1.4], [8.41, 2.36, 31.42], [6.31, 4.03, 32.44], [8.41, 6.86, 1.4], [6.31, 7.06, 31.42], [4.2, 8.73, 32.44], [0.0, 2.19, 1.4], [-2.1, 2.33, 31.45], [0.0, 4.07, 32.44], [4.2, 2.19, 1.4], [2.1, 2.33, 31.45], [4.2, 4.07, 32.44], [2.1, 6.89, 1.4], [0.0, 7.02, 31.45], [2.1, 8.77, 32.44], [8.41, 2.19, 1.4], [6.31, 2.33, 31.45], [8.41, 4.07, 32.44], [6.31, 6.89, 1.4], [4.2, 7.02, 31.45], [6.31, 8.77, 32.44], [0.0, 0.48, 2.42], [0.01, 3.29, 3.16], [2.11, 1.4, 4.21], [2.11, 4.22, 5.14], [0.01, 2.35, 6.06], [2.12, 0.46, 7.0], [2.12, 3.28, 7.94], [0.02, 1.4, 8.87], [0.02, 4.22, 9.81], [2.13, 2.34, 10.76], [-2.08, 5.17, 11.68], [0.03, 3.29, 12.6], [2.15, 1.39, 13.66], [-2.06, 4.21, 14.42], [0.08, 2.52, 15.38], [2.17, 2.56, 17.4], [0.23, 4.25, 18.41], [0.0, 1.45, 19.23], [-2.16, 3.25, 20.29], [-0.04, 5.18, 21.17], [-0.02, 2.37, 22.13], [-2.12, 4.23, 23.09], [2.08, 1.42, 24.03], [-0.02, 3.3, 24.96], [-2.12, 5.17, 25.9], [2.09, 2.35, 26.84], [-0.01, 4.24, 27.78], [-2.11, 6.1, 28.71], [-2.11, 3.28, 29.63], [-0.0, 5.17, 30.7], [4.21, 0.48, 2.42], [4.21, 3.29, 3.16], [6.32, 1.4, 4.21], [6.32, 4.22, 5.14], [4.22, 2.35, 6.06], [6.32, 0.46, 7.0], [6.32, 3.28, 7.94], [4.22, 1.4, 8.88], [4.23, 4.22, 9.81], [6.33, 2.34, 10.76], [2.13, 5.16, 11.68], [4.23, 3.3, 12.62], [6.34, 1.41, 13.65], [2.14, 4.22, 14.41], [4.24, 2.54, 15.43], [6.31, 2.58, 17.4], [4.23, 4.26, 18.43], [4.14, 1.49, 19.23], [2.12, 3.33, 20.27], [4.18, 5.18, 21.23], [4.19, 2.37, 22.14], [2.07, 4.25, 23.08], [6.29, 1.42, 24.03], [4.18, 3.3, 24.97], [2.08, 5.18, 25.9], [6.29, 2.35, 26.84], [4.19, 4.24, 27.78], [2.09, 6.1, 28.71], [2.1, 3.28, 29.63], [4.2, 5.17, 30.7], [2.11, 5.18, 2.42], [2.11, 7.99, 3.16], [4.21, 6.1, 4.21], [4.22, 8.92, 5.14], [2.12, 7.05, 6.06], [4.22, 5.16, 7.0], [4.22, 7.98, 7.94], [2.12, 6.1, 8.88], [2.13, 8.92, 9.82], [4.23, 7.04, 10.77], [0.04, 9.86, 11.68], [2.14, 7.99, 12.63], [4.26, 6.1, 13.68], [0.0, 8.91, 14.4], [2.03, 7.23, 15.43], [3.96, 7.29, 17.45], [2.02, 8.97, 18.46], [2.08, 6.14, 19.23], [-0.03, 8.05, 20.27], [2.08, 9.9, 21.21], [2.07, 7.06, 22.13], [-0.02, 8.95, 23.09], [4.18, 6.12, 24.03], [2.08, 8.0, 24.96], [-0.01, 9.88, 25.9], [4.19, 7.05, 26.84], [2.09, 8.94, 27.78], [-0.01, 10.8, 28.71], [-0.0, 7.98, 29.63], [2.1, 9.87, 30.7], [8.41, 0.48, 2.42], [8.41, 3.29, 3.16], [10.52, 1.4, 4.21], [10.52, 4.22, 5.14], [8.42, 2.35, 6.06], [10.53, 0.46, 7.0], [10.53, 3.28, 7.94], [8.43, 1.4, 8.88], [8.43, 4.22, 9.81], [10.54, 2.34, 10.76], [6.33, 5.17, 11.68], [8.43, 3.28, 12.61], [10.52, 1.4, 13.66], [6.34, 4.23, 14.41], [8.4, 2.52, 15.43], [10.46, 2.58, 17.41], [8.39, 4.25, 18.45], [8.36, 1.55, 19.25], [6.28, 3.33, 20.28], [8.4, 5.18, 21.24], [8.38, 2.37, 22.14], [6.29, 4.24, 23.1], [10.49, 1.42, 24.02], [8.39, 3.3, 24.97], [6.29, 5.18, 25.91], [10.5, 2.35, 26.84], [8.4, 4.24, 27.78], [6.3, 6.1, 28.71], [6.3, 3.28, 29.63], [8.4, 5.17, 30.7], [6.31, 5.18, 2.42], [6.31, 7.99, 3.16], [8.42, 6.1, 4.21], [8.42, 8.92, 5.14], [6.32, 7.05, 6.06], [8.42, 5.16, 7.0], [8.43, 7.98, 7.94], [6.33, 6.1, 8.87], [6.33, 8.93, 9.81], [8.44, 7.04, 10.76], [4.23, 9.87, 11.69], [6.34, 8.0, 12.6], [8.44, 6.08, 13.63], [4.26, 8.92, 14.44], [6.43, 7.33, 15.4], [8.63, 7.09, 17.31], [6.04, 9.1, 18.54], [6.31, 6.1, 19.37], [4.15, 8.02, 20.29], [6.27, 9.91, 21.22], [6.27, 7.07, 22.16], [4.18, 8.95, 23.09], [8.39, 6.12, 24.04], [6.29, 8.0, 24.97], [4.19, 9.88, 25.9], [8.4, 7.05, 26.84], [6.3, 8.94, 27.78], [4.2, 10.8, 28.71], [4.2, 7.98, 29.63], [6.3, 9.87, 30.7], [2.11, 0.44, 2.38], [2.11, 3.28, 3.18], [0.01, 1.41, 4.23], [0.01, 4.22, 5.14], [2.12, 2.35, 6.07], [0.02, 0.46, 7.02], [0.02, 3.28, 7.96], [2.12, 1.4, 8.9], [-2.08, 4.22, 9.84], [0.03, 2.34, 10.78], [0.03, 5.18, 11.73], [2.13, 3.28, 12.63], [0.05, 1.4, 13.67], [0.03, 4.25, 14.49], [2.14, 2.5, 15.46], [0.05, 2.58, 17.42], [2.08, 1.46, 19.21], [-0.07, 3.33, 20.18], [-2.14, 5.17, 21.04], [2.08, 2.38, 22.08], [-0.03, 4.24, 23.02], [-0.02, 1.43, 23.98], [-2.12, 3.3, 24.92], [-0.02, 5.17, 25.86], [-0.01, 2.35, 26.8], [-2.11, 4.24, 27.75], [-0.01, 6.1, 28.68], [-0.0, 3.29, 29.6], [-2.1, 5.16, 30.65], [6.31, 0.44, 2.38], [6.31, 3.28, 3.17], [4.21, 1.41, 4.23], [4.22, 4.22, 5.14], [6.32, 2.35, 6.07], [4.22, 0.46, 7.02], [4.22, 3.28, 7.96], [6.33, 1.4, 8.9], [2.13, 4.22, 9.84], [4.23, 2.34, 10.79], [4.23, 5.18, 11.73], [6.33, 3.28, 12.63], [4.23, 1.41, 13.7], [4.23, 4.26, 14.49], [6.32, 2.52, 15.46], [4.23, 2.52, 17.45], [2.18, 4.29, 18.42], [6.29, 1.49, 19.25], [4.2, 3.34, 20.26], [2.08, 5.21, 21.14], [6.29, 2.37, 22.11], [4.18, 4.25, 23.05], [4.18, 1.42, 23.98], [2.08, 3.3, 24.92], [4.19, 5.18, 25.86], [4.19, 2.35, 26.8], [2.09, 4.24, 27.75], [4.2, 6.1, 28.69], [4.2, 3.29, 29.6], [2.1, 5.16, 30.65], [4.21, 5.14, 2.38], [4.21, 7.98, 3.18], [2.11, 6.11, 4.23], [2.11, 8.92, 5.14], [4.22, 7.05, 6.07], [2.12, 5.16, 7.02], [2.12, 7.98, 7.96], [4.22, 6.1, 8.9], [0.03, 8.92, 9.84], [2.13, 7.04, 10.8], [2.14, 9.87, 11.73], [4.23, 7.97, 12.66], [2.14, 6.12, 13.74], [2.15, 8.94, 14.51], [4.39, 7.23, 15.6], [2.01, 7.23, 17.44], [-0.04, 8.99, 18.43], [4.25, 6.19, 19.13], [2.06, 8.0, 20.25], [-0.02, 9.92, 21.16], [4.18, 7.06, 22.09], [2.08, 8.95, 23.04], [2.08, 6.12, 23.97], [-0.02, 8.0, 24.92], [2.09, 9.88, 25.86], [2.09, 7.05, 26.8], [-0.01, 8.93, 27.75], [2.09, 10.8, 28.69], [2.1, 7.99, 29.6], [-0.0, 9.86, 30.65], [10.51, 0.44, 2.38], [10.52, 3.28, 3.18], [8.42, 1.41, 4.23], [8.42, 4.22, 5.14], [10.52, 2.35, 6.07], [8.43, 0.46, 7.02], [8.43, 3.28, 7.96], [10.53, 1.4, 8.9], [6.33, 4.22, 9.84], [8.43, 2.34, 10.79], [8.44, 5.17, 11.72], [10.54, 3.27, 12.64], [8.44, 1.41, 13.68], [8.43, 4.24, 14.47], [10.49, 2.51, 15.46], [8.38, 2.51, 17.46], [6.31, 4.34, 18.39], [10.42, 1.37, 19.14], [8.38, 3.33, 20.27], [6.29, 5.21, 21.18], [10.47, 2.36, 22.07], [8.39, 4.24, 23.06], [8.39, 1.41, 23.96], [6.29, 3.3, 24.93], [8.39, 5.18, 25.87], [8.4, 2.35, 26.8], [6.3, 4.24, 27.76], [8.4, 6.1, 28.69], [8.4, 3.29, 29.6], [6.3, 5.16, 30.65], [8.41, 5.14, 2.38], [8.41, 7.98, 3.18], [6.32, 6.11, 4.23], [6.32, 8.92, 5.14], [8.42, 7.05, 6.07], [6.32, 5.16, 7.02], [6.32, 7.98, 7.96], [8.43, 6.1, 8.9], [4.23, 8.92, 9.85], [6.33, 7.04, 10.79], [6.33, 9.88, 11.71], [8.45, 7.97, 12.63], [6.34, 6.12, 13.69], [6.36, 8.97, 14.43], [8.46, 7.08, 15.4], [7.41, 8.45, 17.55], [4.11, 8.97, 18.43], [8.38, 6.17, 19.16], [6.26, 8.0, 20.23], [4.18, 9.91, 21.16], [8.38, 7.06, 22.09], [6.29, 8.95, 23.04], [6.28, 6.12, 23.99], [4.19, 8.0, 24.92], [6.29, 9.88, 25.86], [6.29, 7.05, 26.81], [4.19, 8.94, 27.75], [6.3, 10.8, 28.69], [6.3, 7.99, 29.6], [4.2, 9.86, 30.65]]}, "run_times": ["search for forms and paths on the learned potential PET-MAD (329 atoms): 3,134 s on 16 vCPUs (Intel Xeon).", "r²SCAN relaxations of forms, paths and saddles in our DFT code, 49 runs (329 atoms): 179 to 2,895 s each on 16 vCPUs (AMD EPYC, Intel Xeon).", "search for forms and paths on the learned potential PET-MAD, 14 runs (127 to 329 atoms): 2 to 758 s each on 8 vCPUs (AMD EPYC, Intel Xeon).", "r²SCAN single point, with a search for lower electronic states, in our DFT code, 11 runs (329 to 330 atoms): 16 to 26 s each on one H200.", "HSE06 stresses of the perfect crystal, for its lattice, in our DFT code (2 atoms): 10 s on 16 vCPUs (Intel Xeon).", "HSE06 single point, with a search for lower electronic states, in our DFT code, 9 runs (127 to 330 atoms): 18 to 60 s each on one H200.", "r²SCAN electronic permittivity of the perfect crystal in our DFT code (2 atoms): 8 s on 16 vCPUs (Intel Xeon).", "DD-PBE0 stresses of the perfect crystal, for its lattice, in our DFT code (2 atoms): 11 s on 16 vCPUs (AMD EPYC).", "DD-PBE0 single point, with a search for lower electronic states, in our DFT code, 9 runs (127 to 330 atoms): 20 to 81 s each on one H200.", "PBEsol stresses of the perfect crystal, for its lattice, in our DFT code (2 atoms): 7 s on 16 vCPUs (Intel Xeon).", "PBEsol single point, with a search for lower electronic states, in our DFT code, 6 runs (329 to 330 atoms): 14 to 19 s each on one H200.", "r²SCAN band edges of the perfect crystal in our DFT code (2 atoms): 8 s on 16 vCPUs (Intel Xeon).", "HSE06 band edges of the perfect crystal in our DFT code (2 atoms): 7 s on 16 vCPUs (Intel Xeon).", "DD-PBE0 band edges of the perfect crystal in our DFT code (2 atoms): 8 s on 16 vCPUs (AMD EPYC).", "PBEsol band edges of the perfect crystal in our DFT code (2 atoms): 5 s on 16 vCPUs (Intel Xeon).", "r²SCAN relaxations of forms, paths and saddles in our DFT code, 4 runs (127 atoms): 112 to 748 s each on 8 vCPUs (AMD EPYC, Intel Xeon).", "r²SCAN single point, with a search for lower electronic states, in our DFT code, 3 runs (127 to 128 atoms): 210 to 222 s each on 8 vCPUs (AMD EPYC).", "PBEsol single point, with a search for lower electronic states, in our DFT code, 3 runs (127 to 128 atoms): 144 to 170 s each on 8 vCPUs (AMD EPYC, Intel Xeon)."]}